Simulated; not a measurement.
{"formula": "LaAtBr2", "space_group": "P2_1/m", "property": "effective masses", "method": {"name": "r²SCAN+rVV10 without spin–orbit coupling or phonons, as the bare bands' conductivity masses, averaged over each edge's carriers at 300 K", "program": "The DFT code and BoltzTraP2 26.3.1"}, "notes": ["A carrier's mass is the harmonic mean over directions.", "The distance to the next band is the least at one k-point, among the states within 0.1 eV of the edge.", "A density-of-states mass gives the effective density of states at 300 K, and can lie under the conductivity mass where a band isn't parabolic.", "Spin–orbit coupling on its heavy atoms can change the masses markedly.", "The remaining notes are on the crystal's structure and ground state.", "Nearly all the compounds of At from which the hull is built are copies of like elements' compounds, so a missing competing phase is likelier than usual.", "Spin–orbit coupling, left out unless a result names it, is strong in At. In our r²SCAN tests it raised four astatides' formation energies by 0.2 eV per At atom, lowered KAtF₄'s by as much, and narrowed the astatides' gaps by up to 0.9 eV.", "The gap of a halide in r²SCAN+rVV10 is typically 25 to 35% too narrow, by our tests.", "With spin–orbit coupling a gap in r²SCAN+rVV10 is usually too narrow, so it needn't be nearer the real one than the gap without."], "caution": "Some of these results are doubtful; see the notes after them.", "structure": {"cell": {"a": 7.791, "b": 4.607, "c": 8.355, "beta": 114.88}, "sites": [["La", "2e", 0.1746, 0.25, 0.3391], ["At", "2e", 0.7593, 0.25, 0.9306], ["Br", "2e", 0.0987, 0.25, 0.6821], ["Br", "2e", 0.6035, 0.25, 0.4085]], "relaxed_in": "r²SCAN+rVV10", "starting_structure": "a guess, made by putting other elements into another crystal's structure, with its cell estimated from like compounds, by learned potentials and a fit to DFT's volumes"}, "values": {"electron_mass_mₑ": 26, "electron_masses_by_direction_mₑ": {"at 14° from [101]": 20, "at 10° from [10−1]": 24, "along b": 44}, "electron_density_of_states_mass_mₑ": 11, "effective_density_of_conduction_states_at_300_K_per_cm3": 9.7e+20, "conduction_bottom_at": "Γ", "distance_to_the_next_conduction_band_eV": 0.0, "hole_mass_mₑ": 1.5, "hole_masses_by_direction_mₑ": {"normal to the bc plane": 0.84, "along b": 2.1, "along c": 3.4}, "hole_density_of_states_mass_mₑ": 1.6, "effective_density_of_valence_states_at_300_K_per_cm3": 5.1e+19, "valence_top_at": "Γ", "distance_to_the_next_valence_band_eV": 0.13}, "ground_state": {"method": "r²SCAN+rVV10", "program": "dft", "energy_above_hull_meV_per_atom": 1, "magnetic_order": "none"}, "notes_on_the_results": {"on_the_method": {"known_error": "We have no test on bands as narrow as its electrons', whose masses depend strongly on the functional, and whose real carriers often hop as small polarons."}}, "run_times": {"this_property": ["r²SCAN+rVV10 single point with band energies, 5 runs (8 atoms, 36 k-points): from 12 s (bands at 275 k-points) to 41 s (bands at 320 k-points) on 16 vCPUs, summing to 2.1 min.", "BoltzTraP2, band interpolation and Boltzmann transport (8 atoms, 17 bands, 575 irreducible k-points): 8 s on 4 vCPUs (AMD EPYC).", "Together these used 34 vCPU-minutes."]}}